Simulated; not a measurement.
{"formula": "SrNb10SiO19", "space_group": "P6_3", "property": "band gap", "method": {"name": "HSE06, without phonons or spin–orbit coupling", "program": "dft", "known_error": "We have no test on such magnets, and in our tests on 44 magnetic insulators of 3d metals HSE06 missed the measured gap by 0.7 eV on average."}, "notes": ["Whether the gap is direct is judged in the zone of the magnetic cell, which is twice as large as the crystal's primitive cell and folds its bands.", "An atomic sphere holds only a third to three quarters of a 4d or 5d ion's spin.", "The remaining notes are on the crystal's structure and ground state.", "r²SCAN can choose the wrong magnetic order, or give one to a crystal that really has none."], "caution": "Some of these results are doubtful; see the notes after them.", "structure": {"cell": {"a": 7.748, "c": 14.486}, "sites": [["Sr", "2b", "1/3", "2/3", 0.0033], ["Nb", "2b", "1/3", "2/3", 0.2708], ["Nb", "6c", 0.0474, 0.8194, 0.4316], ["Nb", "6c", 0.1142, 0.6394, 0.7656], ["Nb", "6c", 0.1352, 0.4501, 0.6041], ["Si", "2a", 0, 0, 0.2144], ["O", "2a", 0, 0, 0.3282], ["O", "6c", 0.0543, 0.7893, 0.0048], ["O", "6c", 0.0794, 0.8511, 0.6843], ["O", "6c", 0.0936, 0.6416, 0.5228], ["O", "6c", 0.1007, 0.5923, 0.1841], ["O", "6c", 0.1353, 0.4383, 0.8534], ["O", "6c", 0.1596, 0.4238, 0.3416]], "relaxed_in": "r²SCAN", "starting_structure": "a guess, made by putting other elements into another crystal's structure, and relaxing or resizing it with learned potentials"}, "values": {"band_gap_eV": 1.18, "gap_type": "indirect, but nearly direct", "least_direct_gap_eV": 1.2, "sizes_of_the_largest_moments_within_atomic_spheres_μB": {"Nb": 0.27}}, "ground_state": {"method": "r²SCAN", "program": "dft", "energy_above_hull_meV_per_atom": 0, "band_gap_eV": 0.56, "magnetic_order": "antiferromagnetic"}, "notes_on_the_results": {"notes": ["HSE06 can hold up moments and open a false gap in a compound of a 4d or 5d metal that is really a metal, as many ruthenates and molybdates are."]}, "run_times": {"this_property": ["HSE06 single point with band energies (124 atoms, 4 k-points, bands at 3 k-points, spin-polarised): 15 min on 32 vCPUs (AMD EPYC)."]}}